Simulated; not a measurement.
{"formula": "BaSi2As2", "space_group": "P4_2mc", "property": "lattice thermal conductivity", "of": {"temperature_K": 600}, "method": {"name": "the phonons' Boltzmann equation with three-phonon, four-phonon and isotope scattering, and wave-like tunnelling between branches, on forces from r²SCAN+rVV10", "program": "The DFT code, phono3py 4.13 and FourPhonon 1.3, with our own scripts for the force constants", "known_error": "In our test of r²SCAN near 300 K on 44 crystals that are bonded in three dimensions, it lay typically 13% above single crystals' measured values and 50% above polycrystals', and one in ten was off by a factor of 2."}, "notes": ["The crystal is taken as perfectly ordered, and any mixing of its elements on one kind of site, as in a solid solution, would usually lower the conductivity, and greatly if their masses differ widely.", "The conductivity is a mean over directions, for the perfect lattice as it is at 0 K, whether or not that survives to this temperature.", "The force constants were fitted to the forces in 70 randomly displaced supercells, with Born charges found by perturbation theory with r²SCAN.", "The strongest bonds set the cubic forces' share, which says little of a loosely held atom.", "The carriers' medians are weighted by the heat that each mode carries, and that of the free path needn't be the product of the other two. These medians follow whichever modes still carry the heat, so more scattering can raise them.", "Branches are counted from the lowest at each wavevector.", "The phonons' mesh has 343 wavevectors, and a listed mode's share of the heat is that of all its equivalent wavevectors together. The modes nearest Γ also stand for the longer waves that the mesh misses, so their shares, and those of the lowest frequencies, depend on the mesh.", "Tunnelling between branches is in the conductivity, and is left out of the shares of the heat and of the medians.", "An element's sites are numbered in the order in which the structure lists them.", "Wavevectors q are in the reciprocal axes of the conventional cell."], "caution": "The crystal's structure or ground state is in some doubt; see the notes after the results.", "structure": {"cell": {"a": 7.672, "c": 8.476}, "sites": [["Ba", "2a", 0, 0, 0], ["Ba", "2c", 0, 0.5, 0.026], ["Si", "4e", 0.163, 0.5, 0.6036], ["Si", "4e", 0.3374, 0.5, 0.3701], ["As", "8f", 0.2339, 0.2526, 0.755]], "relaxed_in": "r²SCAN+rVV10", "starting_structure": "a guess, made by putting other elements into another crystal's structure, and relaxing or resizing it with learned potentials"}, "values": {"conductivity_W_per_m_K": 1.3, "conductivity_by_axis_W_per_m_K": {"a": 1.4, "b": 1.4, "c": 1.3}, "isotopically_pure_conductivity_W_per_m_K": 1.4, "conductivity_in_100_nm_grains_W_per_m_K": 0.92, "conductivity_by_axis_within_one_100_nm_grain_W_per_m_K": {"a": 0.99, "b": 0.99, "c": 0.8}, "frequency_below_which_heat_is_carried_in_100_nm_grains_cm-1": {"50%": 42, "90%": 164}, "percent_of_heat_by_the_lowest_three_branches_in_100_nm_grains": 62, "lattice_thermal_diffusivity_mm2_per_s": 0.83, "isochoric_heat_capacity_MJ_per_m3_K": 1.62, "heat_carriers": {"median_free_path_nm": 33, "median_speed_km_per_s": 2.5, "median_lifetime_ps": 12, "percent_of_heat_capacity_that_carries_half_the_heat": 0.24}, "frequency_below_which_heat_is_carried_cm-1": {"50%": 31, "90%": 117}, "percent_of_heat_by_frequency_cm-1": {"0 to 25": 21, "25 to 50": 51, "50 to 75": 9, "75 to 100": 6, "100 to 125": 4, "125 to 150": 2, "150 to 175": 1, "175 to 200": 1, "200 to 225": 0, "over 225": 5}, "percent_of_heat_by_branch": {"1": 15, "2": 33, "3": 28, "4": 0, "5": 2, "6": 2, "7 to 60": 21}, "modes_that_carry_the_most_heat": [{"branch": 2, "at": "q = (1/7, 0, 1/7)", "equivalent_wavevectors": 8, "frequency_cm-1": 23, "speed_km_per_s": 2.6, "lifetime_ps": 78, "percent_of_heat": 13.7}, {"branch": 3, "at": "q = (1/7, 0, 0)", "equivalent_wavevectors": 4, "frequency_cm-1": 31, "speed_km_per_s": 4.8, "lifetime_ps": 31, "percent_of_heat": 11.4}, {"branch": 3, "at": "q = (0, 0, 1/7)", "equivalent_wavevectors": 2, "frequency_cm-1": 27, "speed_km_per_s": 4.6, "lifetime_ps": 54, "percent_of_heat": 7.9}, {"branch": 2, "at": "q = (1/7, 1/7, 0)", "equivalent_wavevectors": 4, "frequency_cm-1": 27, "speed_km_per_s": 2.8, "lifetime_ps": 45, "percent_of_heat": 4.6}, {"branch": 3, "at": "q = (1/7, 0, 1/7)", "equivalent_wavevectors": 8, "frequency_cm-1": 41, "speed_km_per_s": 4.4, "lifetime_ps": 7.7, "percent_of_heat": 3.9}, {"branch": 2, "at": "q = (1/7, 1/7, 1/7)", "equivalent_wavevectors": 8, "frequency_cm-1": 31, "speed_km_per_s": 2.6, "lifetime_ps": 16, "percent_of_heat": 2.5}, {"branch": 1, "at": "q = (1/7, 1/7, 1/7)", "equivalent_wavevectors": 8, "frequency_cm-1": 27, "speed_km_per_s": 2.5, "lifetime_ps": 13, "percent_of_heat": 1.9}, {"branch": 2, "at": "q = (1/7, 0, 0)", "equivalent_wavevectors": 4, "frequency_cm-1": 18, "speed_km_per_s": 2.8, "lifetime_ps": 14, "percent_of_heat": 1.8}], "heat_capacity_weighted_anharmonic_linewidth_percent_of_frequency": 2.6, "cubic_forces_at_classical_thermal_displacements_percent_of_harmonic": 26, "four_phonon_percent_of_heat_carrying_phonons_scattering": 13, "tunnelling_percent_of_conductivity": 14}, "ground_state": {"method": "r²SCAN+rVV10", "program": "dft", "energy_above_hull_meV_per_atom": 1, "magnetic_order": "none"}, "notes_on_the_results": {"notes": ["The conductivity would be 14% higher without four-phonon scattering, and unchanged in the relaxation-time approximation.", "Our own correction for the longest sound waves, which phono3py's mesh samples poorly, gives 17% of the conductivity.", "The grains' walls are taken to scatter every phonon. The conductivity in grains includes 0.18 W/(m K) of tunnelling, which was calculated again with the walls' scattering added to the modes' widths. The values by axis within one grain include tunnelling.", "Tunnelling isn't calculated again for the mean values without four-phonon scattering and with one isotope of each element, but is held at 0.18 W/(m K).", "By the fitted force constants, the lowest optical mode at Γ is 54 cm⁻¹, moving the atoms mostly perpendicular to c, with 96% of its kinetic energy on Ba (55% on Ba1 and 41% on Ba2); and the lowest mode of the waves that double the cell, at X, is 47 cm⁻¹, moving the atoms mostly perpendicular to c, with 58% of its kinetic energy on Ba (58% on Ba2), 30% on As and 12% on Si. A mode can be low because its atoms are heavy, so these shares needn't show which atom is held most loosely.", "A separate calculation of its harmonic spectrum, by frozen waves, found no imaginary mode at its own wavevectors.", "The remaining notes are on the crystal's structure and ground state.", "In r²SCAN+rVV10, a gap as narrow as this crystal's is often half the real one, or less."]}, "run_times": {"this_property": ["Drawing of randomly displaced supercells: 2 s on 4 vCPUs (AMD EPYC).", "r²SCAN+rVV10 single point, 74 runs: from 10 s (60 atoms, 4 k-points) to 57 s (60 atoms, 18 k-points) on 16 vCPUs, summing to 26 min.", "r²SCAN DFPT permittivity and Born charges with their ground state (20 atoms, 5×5×5 k-mesh, further k-points of its own for the field's response): 3.7 min on 16 vCPUs (Intel Xeon).", "phono3py and FourPhonon, phonon Boltzmann transport with three-phonon scattering and randomly sampled four-phonon processes, after a fit of force constants to given forces (20 atoms, 343 three-phonon q-points): 2.8 min on 16 vCPUs (AMD EPYC).", "Together these used 8.6 vCPU-hours."]}}